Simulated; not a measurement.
{"material": "Fm-3m YH₂(111) on Fm-3m ZrO₂(111)", "family": "metals on semiconductors and insulators", "design": {"substrate": "ZrO2 Fm-3m", "film": "YH2", "fit": 1}, "method": "One abrupt interface between two stoichiometric slabs in vacuum, at 0 K, with the film strained to the substrate. Indices are on the axes of each space group's standard setting. Each crystal was relaxed beforehand in r²SCAN+rVV10 in VASP. The learned potential PET-MAD ranked its faces and endings, and with D3 chose the arrangement, and but for magnetic metals and some other magnets set the film's thinning and inner displacements and each slab's far face, which DFT holds as they are. r²SCAN+rVV10 in our DFT code (PAW, 480 eV, dipole correction) relaxed up to 6 Å on each side of the interface, and the same atoms of each slab alone, for up to three pairs of endings. The values are those of the pair with the highest work of separation less the cost of its two cuts, which is the potential's less what the bare slabs gain in DFT. Band edges are those of the unstrained bulk crystals in HSE06, plus any spin–orbit shift from r²SCAN in VASP, lined up by the atoms' potentials in each slab's middle, and followed to the interface along any field there.", "check_against_measurements": {"summary": "The barriers were compared with published measurements on 249 pairs, whatever face was measured and with a pair's two barriers related by its measured gap, and were 0.45 eV off for electrons and 0.53 for holes (root mean square), with the largest misses on wide gaps. Their differences between two substrates under one metal beat predicting none, though for electrons only narrowly without the gaps of over 5 eV, but those between two metals on one substrate didn't: they were 0.44 eV off against 0.38, though 70% of those measured at 0.2 eV or more had the right sign. The works were compared with those of 62 pairs, mostly from liquid drops on ceramics or glass and then raised by 28% (the median by which the solid metals' calculated surface energies exceed their liquids' measured surface tensions), and were 0.76 J/m² too high on average, most of all on nitrides, SiC and diamond, and their differences were worse than predicting none (1.04 against 0.54 J/m²). The dipole is unchecked. Where two metals' barriers were calculated to differ by 0.65 eV or more, the measured difference was typically a third of that, so a ranking of metals is the calculation's, and may not hold in real contacts. The 25 electron barriers that were calculated at 0.6 eV or less, with 1.5 eV or more for holes, were 0.5 eV too low on average. About a fifth of the library was added after this comparison: most of its magnets, ordered alloys and semimetals, every crystal of over 24 atoms, and those with Pr, Nd or a noble gas. Eleven electron barriers with those metals, seven of them Cr's, were then 0.77 eV off, or 0.43 without Cr on BN, which was 2.2 eV too low. Three more were stopped unfinished.", "properties": {"electron barrier": {"bar": "missed, with an error in a change of substrate of 0.63 eV, against a bar of 0.40 and 1.31 for predicting no change", "least_change_taken_as_resolved": "0.65 eV"}, "hole barrier": {"bar": "missed, with an error in a change of substrate of 0.80 eV, against a bar of 0.40 and 1.71 for predicting no change", "least_change_taken_as_resolved": "0.8 eV"}}, "failed": {"a barrier's change between two metals on one substrate": "an error of 0.44 eV, against a bar of 0.40 and 0.38 for predicting no change", "work of separation": "an error in a change of 1.04 J/m², against a bar of 0.45 and 0.54 for predicting no change"}}, "known_limit": "Against measurements of liquid metals on crystals with a gap, this method's works of separation did worse than predicting no change. They are those of ideal, clean faces, and can be many times the measured ones, above all on diamond, SiC and nitrides. Our DFT code often warns that a k-mesh, which is shifted off Γ, lacks the crystal's symmetry. For 107 bulk crystals with that warning, the HSE06 gaps were within 0.1 eV of VASP's. Its effect on the slabs is untested.", "warnings": ["Nothing tests how far the two crystals would react in time, or whether this interface could be grown. Other faces, endings or oxygen contents can give very different values."], "substrate": {"formula": "ZrO2", "space_group": "Fm-3m", "lattice_lengths_A": [5.081, 5.081, 5.081], "face": "(111)", "cells_in_the_ending": 1, "outer_planes_before_relaxing": "O, Zr at 0.7 Å, O at 1.5 Å, O at 2.9 Å", "on_the_relaxed_bare_face": "each element's outermost atom lies at a depth of 0.0 Å for O and 0.8 Å for Zr", "hse06_gap_eV": 5.0, "r2scan_rvv10_gap_without_spin_orbit_coupling_eV": 3.89, "spin_orbit_coupling_included": true, "bare_ionisation_energy_eV": 7.88, "bare_electron_affinity_eV": 2.89}, "film": {"formula": "YH2", "space_group": "Fm-3m", "lattice_lengths_A": [5.192, 5.192, 5.192], "face": "(111)", "cells_in_the_ending": 1, "outer_planes_before_relaxing": "H, Y at 0.7 Å, H at 1.5 Å, H at 3.0 Å", "on_the_relaxed_bare_face": "each element's outermost atom lies at a depth of 0.0 Å for H and 1.0 Å for Y", "note": "The lattice lengths are the unstrained crystal's, and the bare levels the strained film's.", "bare_work_function_eV": 3.0}, "fit": "1 cell of YH₂(111) on 1 of ZrO₂(111), with [01-1] along [10-1], in 11.2 Å² and 33 atoms; the film is strained by −2.1% and −2.1% in the plane and +0.9% along its normal", "values": {"electron_barrier_eV": 0.68, "hole_barrier_eV": 4.32, "work_of_separation_J_per_m2": 1.97, "shortest_distance_across_A": 2.2, "interface_dipole_eV": -0.56}, "standard_errors": {}, "definitions": {"electron_barrier_eV": "The substrate's conduction edge less the Fermi level.", "hole_barrier_eV": "The Fermi level less the substrate's valence edge.", "work_of_separation_J_per_m2": "The energy to part the interface into two relaxed slabs, with the film still strained.", "shortest_distance_across_A": "The shortest distance between an atom of the substrate and one of the film.", "interface_dipole_eV": "How far joining raises the film's levels against the substrate's, from where a common vacuum level puts them."}, "search": ["the learned potential PET-MAD, with D3's dispersion, relaxed 32 placings, and has a work of separation of 2.41 J/m² for this one", "ZrO₂ ends, before relaxing and in one cell of its face, in O, Zr at 0.7 Å, O at 1.5 Å, O at 2.9 Å", "YH₂ ends, before relaxing and in one cell of its face, in H, Y at 0.7 Å, H at 1.5 Å, H at 3.0 Å"], "other_endings": [], "bonding": "shortest distance across 2.20 Å (H–Zr, the film's atom first); contacts within 1.17 times their covalent radii and 0.7 Å of both atoms' shortest: H–Zr 8.9 per nm² at 2.20 Å, Y–O 8.9 per nm² at 2.30 Å", "structure": {"cell_A": [[3.593, 0.0, 0.0], [-1.796, 3.111, 0.0], [0.0, 0.0, 44.8]], "symbols": "O Zr O O Zr O O Zr O O Zr O O Zr O O Zr O O Zr O H Y H H Y H H Y H H Y H", "substrate_atoms": 21, "positions_from_the_learned_potential_A": [[0.0, 2.07, 6.7], [1.79, 3.1, 7.5], [1.8, 1.04, 8.24], [1.8, 3.11, 9.64], [1.79, 1.03, 10.39], [0.0, 2.07, 11.12], [1.8, 1.04, 12.59], [0.0, 2.07, 13.32], [-0.0, 0.0, 14.05], [0.0, 2.07, 15.52], [-0.0, 0.0, 16.25], [1.8, 1.04, 16.99], [-0.0, 0.0, 18.45], [1.8, 1.04, 19.19], [0.0, 2.07, 19.92], [1.8, 1.04, 21.42], [-0.0, 2.08, 22.07], [0.0, 0.0, 22.88], [-0.0, 2.08, 24.32], [-0.0, 0.0, 24.97], [1.8, 1.04, 25.82], [0.01, 2.09, 38.1], [1.81, 1.04, 37.14], [0.01, 0.0, 36.42], [1.81, 1.04, 34.95], [0.01, 0.01, 34.15], [0.01, 2.08, 33.37], [0.01, 0.01, 31.9], [0.01, 2.08, 31.13], [1.8, 1.04, 30.35], [0.0, 2.08, 28.85], [1.8, 1.04, 28.09], [0.0, 0.0, 27.33]], "relaxed_positions_A": [[0.0, 2.07, 6.7], [1.79, 3.1, 7.5], [1.8, 1.04, 8.24], [1.8, 3.11, 9.64], [1.79, 1.03, 10.39], [0.0, 2.07, 11.12], [1.8, 1.04, 12.59], [0.0, 2.07, 13.32], [0.0, 0.0, 14.05], [0.0, 2.07, 15.52], [0.0, 0.0, 16.25], [1.8, 1.04, 16.99], [0.0, 0.0, 18.45], [1.8, 1.04, 19.19], [0.0, 2.07, 19.92], [1.8, 1.04, 21.39], [-0.0, 2.07, 22.12], [0.0, 0.0, 22.86], [0.0, 2.07, 24.31], [0.0, 0.0, 25.04], [1.8, 1.04, 25.79], [-0.02, 2.09, 38.04], [1.78, 1.05, 37.08], [-0.01, 0.01, 36.36], [1.78, 1.05, 34.89], [-0.01, 0.01, 34.08], [-0.01, 2.08, 33.31], [-0.0, 0.0, 31.87], [-0.0, 2.08, 31.07], [1.79, 1.04, 30.33], [0.0, 2.08, 28.79], [1.8, 1.04, 28.09], [0.0, 0.0, 27.24]], "largest_force_eV_per_A": 0.011}, "run_times": ["structure search with the learned potential PET-MAD and D3 (33 atoms): 131 s on 16 vCPUs (AMD EPYC).", "r²SCAN+rVV10 potentials and edges of a bulk crystal in our DFT code (3 atoms): 3 s on 16 vCPUs (AMD EPYC).", "HSE06 band edges of a bulk crystal in our DFT code (3 atoms): 7 s on 16 vCPUs (Intel Xeon).", "r²SCAN+rVV10 relaxation of a slab in our DFT code, 3 runs (12 to 33 atoms): 27 to 88 s each on 16 vCPUs (AMD EPYC).", "r²SCAN+rVV10 single point of a slab in our DFT code, 3 runs (12 to 33 atoms): 8 to 43 s each on 16 vCPUs (AMD EPYC)."]}